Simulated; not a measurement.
{"formula": "KBaCuH4", "space_group": "P2_1/m", "property": "effective masses", "method": {"name": "r²SCAN without spin–orbit coupling or phonons, as the bare bands' conductivity masses, averaged over each edge's carriers at 300 K", "program": "The DFT code and BoltzTraP2 26.3.1", "known_error": "In our tests against HSE06 with spin–orbit coupling, r²SCAN's mean masses were 8% off for the electrons of 12 semiconductors and 13% off for the holes of nine, which were mostly too light."}, "notes": ["A carrier's mass is the harmonic mean over directions.", "The distance to the next band is the least at one k-point, among the states within 0.1 eV of the edge.", "Coordinates of k are in the reciprocal axes of the conventional cell.", "The remaining notes are on the crystal's structure and ground state.", "The gap in r²SCAN is typically 20 to 30% too narrow, by our tests."], "values": {"electron_mass_mₑ": 0.77, "electron_masses_by_direction_mₑ": {"along b": 0.61, "at 7° from the normal to the ab plane": 0.73, "at 7° from a": 1.1}, "electron_density_of_states_mass_mₑ": 1.8, "effective_density_of_conduction_states_at_300_K_per_cm3": 6.1e+19, "conduction_bottom_at": "near k = (0.4, 0.4, 0)", "distance_to_the_next_conduction_band_eV": 0.0, "hole_mass_mₑ": 2.4, "hole_masses_by_direction_mₑ": {"along b": 0.99, "along a": 4.0, "normal to the ab plane": 45}, "hole_density_of_states_mass_mₑ": 3.6, "effective_density_of_valence_states_at_300_K_per_cm3": 1.7e+20, "valence_top_at": "zone-boundary point k = (0, 0, 0.5)", "distance_to_the_next_valence_band_eV": 0.23}, "structure": {"cell": {"a": 5.805, "b": 5.808, "c": 7.635, "beta": 93.08}, "sites": [["K", "2e", 0.244, 0.25, 0.0957], ["Ba", "2e", 0.7686, 0.25, 0.5123], ["Cu", "2e", 0.2625, 0.25, 0.6988], ["H", "2e", 0.277, 0.25, 0.4823], ["H", "2e", 0.5145, 0.25, 0.7977], ["H", "4f", 0.0959, 0.0312, 0.7429]], "relaxed_in": "r²SCAN", "starting_structure": "a guess, made by putting other elements into another crystal's structure, and relaxing or resizing it with learned potentials"}, "ground_state": {"method": "r²SCAN", "program": "dft", "energy_above_hull_meV_per_atom": 0, "magnetic_order": "none"}, "notes_on_the_results": {"notes": ["The remaining notes are on the crystal's structure and ground state.", "The crystal's relaxation began in space group P2_1 with 14 atoms in the primitive cell, and ended within 0.03 Å of the higher symmetry of space group P2_1/m."]}, "run_times": {"this_property": ["r²SCAN single point with band energies, 6 runs (14 atoms, 36 k-points): from 11 s (bands at 128 k-points) to 23 s (bands at 320 k-points) on 16 vCPUs, summing to 97 s.", "r²SCAN single point with band energies (14 atoms, 36 k-points, bands at 1 k-point): 10 s on 4 vCPUs (AMD EPYC).", "BoltzTraP2, band interpolation and Boltzmann transport (14 atoms, 6 bands, 708 irreducible k-points): 26 s on 4 vCPUs (Intel Xeon).", "Together these used 28 vCPU-minutes."]}}